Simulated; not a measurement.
{"reaction": "Ru(cod)(CO)2 + Si2H6 → Ru(SiH3)2(cod)(CO)2", "what": "Oxidative addition in the gas: the metal inserts into the Si–SiH3 bond of Si2H6.", "abbreviations": {"cod": "1,5-cyclooctadiene, C8H12"}, "about": "One reaction of two uncharged molecules in the gas. The first is a precursor for atomic layer or chemical vapour deposition, a fragment of one or the product of its earlier exchanges, and the other a co-reactant, etchant, by-product or radical that it may meet. Such reactions run where doses overlap, and are only analogues of those on a surface. The reaction was listed by rule, so the same pair may react faster in another way, and its molecules may never have been made. Each is taken as a monomer, though some, such as BH3 and many of Al's, dimerise. Formulas show which atoms are joined, and no multiple bonds.", "method": {"program": "PySCF 2.15.1, in Gaussian basis sets with density fitting. Elements beyond Kr have scalar-relativistic core potentials, and lighter ones no relativity.", "search": "The learned potential OrbMol-v2 searched each molecule's shapes, conformers and spins. It sought the path from random guesses with the bonds half made, and by drawing the free molecules together, and followed each saddle down on both sides. Isomers of one complex are taken to interconvert freely.", "structures": "The lowest few forms of each molecule and the lowest path's saddles were relaxed in ωB97X-D3(BJ), in def2-TZVP with def2-SVP on C and H. So were that path's intermediates, and the reactants' complex and the deepest one where the potential binds them by over 34 kJ/mol, in one whole spin. That functional also gave the harmonic vibrations (by finite differences), the dipoles, the Mayer bond orders and the Hirshfeld charges, whose free atoms are spherical, spin-restricted Hartree–Fock ones.", "energies": "Single points on those structures in def2-TZVPD, with no counterpoise correction. ωB97M-V is the main method, and each molecule has the spin that is lowest in it. Open shells are unrestricted, and so is a singlet saddle, pair's complex or molecule with a partly filled d shell, where ωB97X-D3(BJ) finds that lower. Those states were tested for stability only in that functional, from which the others start. The d⁰ molecules of Cr, Ru and Os were tested too, unless a doubt says otherwise, but are taken as open shells only where all four functionals prefer that by 8 kJ/mol or more, since exact exchange favours it. Other singlet molecules are restricted and untested. r²SCAN has no exact exchange, and usually puts barriers too low. Spin–orbit coupling is left out, but for the levels of free O, OH and halogen atoms, which are from separate first-order PBE0 runs in our DFT code.", "thermal_terms": "Ideal gases at 1 bar, of rigid rotors with unscaled harmonic vibrations, each in one conformer. The entropy of modes under about 100 cm⁻¹ is damped by Grimme's formula. All the methods share these terms.", "rates": "Transition-state theory from the free reactants over each saddle, with Eckart's tunnelling. That is in series with their meeting, as hard spheres 5 Å across, and with the products' parting, by detailed balance with such a meeting (or for a single product, with its falling apart at kT/h). They're forward rates, in the limit of high pressure, with any complex in a steady state. An error of 10 kJ/mol changes one eightfold at 300 °C. The shared entropies' error can be tenfold too, and isn't in the spread."}, "known_errors": ["Against measurements on small molecules, ωB97M-V missed three of our five marks. Its reaction enthalpies are off by 7 kJ/mol on average (8%) in 27 cases with no transition metal, which passed, and by 20 (24%) in 14 with one, which missed. Its 16 rates of abstraction are off threefold on average, which passed. Its 12 other rates are off twentyfold, and their changes between like cases by 106%, which missed. The worst are its only two of transition metals: Ti(NMe2)4 with NH3 is ten million times too slow, for no known reason, and Fe(CO)4 with H2, which changes spin, 20,000 times too fast. Its 20 activation energies are off by 7 kJ/mol (42%), which missed. In that order CCSD(T), which lacks that Ti case, is off by 6%, 16%, elevenfold, eightfold and 21%. Four more cases have no calculated rate. Nearly all the rates are of silanes and germanes, and none is of Mo, W, Ru, Rh or Ir, nor of an exchange between centres, a silylation, an addition to an oxo or a transfer of O.", "In 47 random cases with a rate, most of them small, a separate search from other random starts gave one over ten times higher in 1 (2%), by 300,000 times, and over ten times lower in 2.", "DFT refines only the potential's lowest saddle for a stage, unless that fails. "], "molecules": {"Ru(cod)(CO)2": {"spin": "singlet", "charges_e": ["Ru +0.24"], "dipole_D": 3.51, "symmetry_number": 1}, "Si2H6": {"spin": "singlet", "reacting_bonds": ["Si–Si 2.33 Å, order 0.95"], "charges_e": ["Si +0.20"], "dipole_D": 0.0, "symmetry_number": 6}, "Ru(SiH3)2(cod)(CO)2": {"spin": "singlet", "reacting_bonds": ["Ru–Si 2.44 Å, order 0.78", "Ru–Si 2.40 Å, order 0.81"], "charges_e": ["Ru +0.22"], "dipole_D": 5.45, "symmetry_number": 1}}, "the_parted_bond_in_the_product": "Si–Si 3.00 Å, order 0.13", "reaction_enthalpy_at_298_K_kJ_mol": {"ωB97M-V": -185.4, "PW6B95-D3(BJ)": -162.2, "PBE0-D3(BJ)": -164.0, "r²SCAN-D4": -145.5, "range": "39.9 kJ/mol, 24% of their mean size", "signs": "agree"}, "of_which_zero_point_kJ_mol": 15.5, "reaction_entropy_at_298_K_J_mol_K": -193.5, "ωB97M-V_reaction_free_energy_at_1_bar_kJ_mol": {"100 °C": -113.1, "200 °C": -93.7, "300 °C": -74.4, "400 °C": -55.3}, "paths": [{"whole_spin": "singlet", "tries": 104, "path": "The lowest found. A lower one may exist.", "stages": [{"no_barrier": "On the potential the free reactants can fall together into the product with no barrier. ωB97X-D3(BJ) single points at 20 places on that approach, from +7 to -222 kJ/mol over those molecules in their lowest spins, show none over 4 kJ/mol, though one between two of them wouldn't show, and that functional and basis tend to bind more than ωB97M-V does."}]}], "rates": {"no_saddle": "The methods enter only by the reaction's free energy, so their agreement says nothing of the rate's error.", "°C": [100, 200, 300, 400], "log10_rate_constant_cm3_per_molecule_and_s": {"hard spheres": [-9.5, -9.5, -9.4, -9.4]}, "ωB97M-V_log10_chance_per_collision": [0.0, 0.0, 0.0, 0.0], "ωB97M-V_limited_at_300_°C_by": "the reactants' meeting, so this is only a ceiling, and the need to line up can make the real rate far lower"}, "doubts": ["A single product has to lose its energy in collisions, so at a reactor's low pressure the rate can be far lower, or the product may fall apart in another way."], "run_times": ["search over shapes, conformers and spins, with the learned potential OrbMol-v2, 2 runs (25 to 33 atoms): 94 to 275 s each on 16 vCPUs (AMD EPYC, Intel Xeon).", "ωB97X-D3(BJ) relaxations and vibrations, and single points in four functionals, in PySCF, 2 runs (25 to 33 atoms): 3,634 to 12,661 s each on 16 vCPUs (AMD EPYC, Intel Xeon).", "search over shapes, conformers and spins, with the learned potential OrbMol-v2 (8 atoms): 16 s on 4 vCPUs (Intel Xeon).", "ωB97X-D3(BJ) relaxations and vibrations, and single points in four functionals, in PySCF (8 atoms): 60 s on 4 vCPUs (AMD EPYC).", "search for a reaction's path, with the learned potential OrbMol-v2 (33 atoms): 1,601 s on 16 vCPUs (Intel Xeon).", "ωB97X-D3(BJ) single points along a path, in PySCF (33 atoms): 3,344 s on 16 vCPUs (AMD EPYC).", "ωB97X-D3(BJ) relaxation of a complex, in PySCF (33 atoms): 7,293 s on 16 vCPUs (Intel Xeon)."]}